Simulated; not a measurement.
{"series": "Adsorption of the compounds MF3 on bare rutile TiO₂(110)", "what_changes": "the central atom M", "about": "These values are gathered from the members' own records, and the series may have further members that aren't given here. A pair of members is compared in the methods that have both. The methods disagree on it if two put it in opposite orders, each by more than any stated margin, and it's otherwise too close to tell if one is within that margin. Signs are counted likewise. A percentage is null where the mean size is within the margin. Agreement between methods doesn't show that they're right.", "quantities": [{"quantity": "adsorption energy, in eV", "methods_and_checks": ["Plane-wave PAW DFT, with one adsorbate in a periodic slab's cell. A learned potential proposed the poses, r²SCAN+rVV10 relaxed the best, and the other functionals took its lowest structure, which they relaxed again on metals and left as it was elsewhere, so another form may be lower in them. Each value is for the lowest structure found in which the adsorbate stays whole, counted from the clean slab and the free adsorbate, and is negative for binding. A member that reacted in every start, or in effect in its lowest structure, is missing. Reactions weren't searched for and no barrier was calculated, so a member with no remark on a lower product may be only metastable too. Members can also differ in their cell, as each one's coverage shows, and unlike surfaces in their slab's thickness and in how fully they're ended."], "members": [{"member": "BF3", "note": "0.9 per nm²; F bonded to the surface's Ti at 2.13 Å; the search also met a lower product of a reaction, at -1.54 eV in r²SCAN+rVV10; its class is unchecked against measurements", "r²SCAN+rVV10": -1.15, "rev-vdW-DF2": -0.8, "RPBE-D3": -0.42, "HSE06-D3": -0.99, "ωB97M-V": -1.11}, {"member": "NF3", "note": "0.9 per nm²; N bonded to the surface's Ti at 2.55 Å; its class is unchecked against measurements", "r²SCAN+rVV10": -0.5, "rev-vdW-DF2": -0.33, "RPBE-D3": -0.19, "HSE06-D3": -0.4, "ωB97M-V": -0.5}, {"member": "ClF3", "note": "0.9 per nm²; F bonded to the surface's Ti at 2.06 Å; the search also met a lower product of a reaction, at -1.84 eV in r²SCAN+rVV10; its class is unchecked against measurements", "r²SCAN+rVV10": -0.93, "rev-vdW-DF2": -0.76, "RPBE-D3": -0.49, "HSE06-D3": -0.71, "ωB97M-V": -0.74}], "agreement": {"margin": 0.05, "all methods": {"on_each_member's_sign": {"agree": 3, "disagree": 0}, "on_each_pair's_order": {"agree": 2, "disagree": 1}}, "rev-vdW-DF2 against r²SCAN+rVV10": {"on_each_member's_sign": {"agree": 3, "disagree": 0}, "on_each_pair's_order": {"agree": 2, "disagree": 0, "too_close_to_tell": 1}, "mean_difference": 0.23, "mean_absolute_difference_as_percent_of_the_mean_size": 26.7, "mean_absolute_difference_in_changes_between_members_as_percent_of_their_mean_size": 27.7}, "RPBE-D3 against r²SCAN+rVV10": {"on_each_member's_sign": {"agree": 3, "disagree": 0}, "on_each_pair's_order": {"agree": 2, "disagree": 1}, "mean_difference": 0.493, "mean_absolute_difference_as_percent_of_the_mean_size": 57.4, "mean_absolute_difference_in_changes_between_members_as_percent_of_their_mean_size": 64.6}, "HSE06-D3 against r²SCAN+rVV10": {"on_each_member's_sign": {"agree": 3, "disagree": 0}, "on_each_pair's_order": {"agree": 3, "disagree": 0}, "mean_difference": 0.16, "mean_absolute_difference_as_percent_of_the_mean_size": 18.6, "mean_absolute_difference_in_changes_between_members_as_percent_of_their_mean_size": 18.5}, "ωB97M-V against r²SCAN+rVV10": {"on_each_member's_sign": {"agree": 3, "disagree": 0}, "on_each_pair's_order": {"agree": 3, "disagree": 0}, "mean_difference": 0.0767, "mean_absolute_difference_as_percent_of_the_mean_size": 8.9, "mean_absolute_difference_in_changes_between_members_as_percent_of_their_mean_size": 29.2}}}]}